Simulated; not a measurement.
{"material": "C2/m SrBi₂O₄(100) on Aea2 Si₂CN₄(100)", "family": "junctions of semiconductors and insulators", "design": {"substrate": "Si2CN4", "film": "SrBi2O4", "fit": 1}, "method": "One abrupt interface between two stoichiometric slabs in vacuum, at 0 K, with the film strained to the substrate. Indices are on the axes of each space group's standard setting. Each crystal was relaxed beforehand in r²SCAN+rVV10 in VASP. The learned potential PET-MAD ranked its faces and endings, and with D3 chose the arrangement, and but for magnetic metals and some other magnets set the film's thinning and inner displacements and each slab's far face, which DFT holds as they are. r²SCAN+rVV10 in our DFT code (PAW, 480 eV, dipole correction) relaxed up to 6 Å on each side of the interface, and the same atoms of each slab alone, for up to three pairs of endings. The values are those of the pair with the highest work of separation less the cost of its two cuts, which is the potential's less what the bare slabs gain in DFT. Band edges are those of the unstrained bulk crystals in HSE06, plus any spin–orbit shift from r²SCAN in VASP, lined up by the atoms' potentials in each slab's middle, and followed to the interface along any field there.", "check_against_measurements": {"summary": "The valence offsets were compared with published measurements on 103 pairs, whatever face was measured, and the conduction offsets on 40, many of them derived from measured gaps. They were 0.91 and 0.93 eV off (root mean square). Half of the valence offsets were within 0.38 eV, but 19 missed by over 1 eV, and the worst by 3.9 eV. Sorted afterwards, those with a face that is said to be made neutral by a partly filled plane, or with a warning of a field, did no better than predicting no change, and those with a gap of over 6 eV were about 1.2 eV off. The work and the dipole are unchecked. About a fifth of the library was added after this comparison: most of its magnets, ordered alloys and semimetals, every crystal of over 24 atoms, and those with Pr, Nd or a noble gas.", "properties": {"valence offset": {"bar": "missed, with a mean error in a change of 0.92 eV, against a bar of 0.35 and 1.76 for predicting no change", "least_change_taken_as_resolved": "0.95 eV"}, "conduction offset": {"bar": "missed, with a mean error in a change of 0.70 eV, against a bar of 0.35 and 1.42 for predicting no change", "least_change_taken_as_resolved": "0.95 eV"}}}, "known_limit": "Our DFT code often warns that a k-mesh, which is shifted off Γ, lacks the crystal's symmetry. For 107 bulk crystals with that warning, the HSE06 gaps were within 0.1 eV of VASP's. Its effect on the slabs is untested.", "warnings": ["Nothing tests how far the two crystals would react in time, or whether this interface could be grown. Other faces, endings or oxygen contents can give very different values."], "substrate": {"formula": "Si2CN4", "space_group": "Aea2", "lattice_lengths_A": [5.447, 13.937, 4.835], "face": "(100)", "cells_in_the_ending": 1, "outer_planes_before_relaxing": "SiN, CN₂ at 0.7 Å, SiN at 1.3 Å, SiN at 2.8 Å", "on_the_relaxed_bare_face": "each element's outermost atom lies at a depth of 0.0 Å for N, 0.4 Å for C and 0.5 Å for Si", "hse06_gap_eV": 5.77, "r2scan_rvv10_gap_without_spin_orbit_coupling_eV": 4.9, "spin_orbit_coupling_included": false, "bare_ionisation_energy_eV": 7.69, "bare_electron_affinity_eV": 1.92}, "film": {"formula": "SrBi2O4", "space_group": "C2/m", "lattice_lengths_A": [19.207, 4.337, 6.036], "face": "(100)", "cells_in_the_ending": 1, "outer_planes_before_relaxing": "BiO₂, Bi at 0.4 Å, O at 1.9 Å, O at 2.5 Å", "on_the_relaxed_bare_face": "each element's outermost atom lies at a depth of 0.0 Å for Bi, 0.4 Å for O and 3.1 Å for Sr", "note": "The lattice lengths are the unstrained crystal's, and the bare levels the strained film's.", "hse06_gap_eV": 3.53, "r2scan_rvv10_gap_without_spin_orbit_coupling_eV": 2.99, "spin_orbit_coupling_included": true, "bare_ionisation_energy_eV": 5.39, "bare_electron_affinity_eV": 1.85}, "fit": "4 cells of SrBi₂O₄(100) on 3 of Si₂CN₄(100), with [01-1] along [011], in 101.1 Å² and 259 atoms; the film is strained by −0.8% and −2.8% in the plane and +1.4% along its normal", "values": {"valence_offset_eV": -0.22, "conduction_offset_eV": -2.46, "work_of_separation_J_per_m2": 0.89, "shortest_distance_across_A": 1.65, "interface_dipole_eV": -2.52, "alignment": "staggered (type II), with the lower conduction edge in SrBi₂O₄ and the higher valence edge in Si₂CN₄"}, "standard_errors": {}, "definitions": {"valence_offset_eV": "The film's valence edge less the substrate's.", "conduction_offset_eV": "The film's conduction edge less the substrate's.", "work_of_separation_J_per_m2": "The energy to part the interface into two relaxed slabs, with the film still strained.", "shortest_distance_across_A": "The shortest distance between an atom of the substrate and one of the film.", "interface_dipole_eV": "How far joining raises the film's levels against the substrate's, from where a common vacuum level puts them."}, "search": ["the learned potential PET-MAD, with D3's dispersion, relaxed 32 placings, and has a work of separation of 0.94 J/m² for this one", "Si₂CN₄ ends, before relaxing and in one cell of its face, in SiN, CN₂ at 0.7 Å, SiN at 1.3 Å, SiN at 2.8 Å", "SrBi₂O₄ ends, before relaxing and in one cell of its face, in BiO₂, Bi at 0.4 Å, O at 1.9 Å, O at 2.5 Å"], "other_endings": [], "bonding": "shortest distance across 1.65 Å (O–Si, the film's atom first); contacts within 1.17 times their covalent radii and 0.7 Å of both atoms' shortest: O–Si 2.0 per nm² at 1.65–1.68 Å", "structure": {"cell_A": [[-2.418, 6.968, 0.0], [-12.088, -6.968, 0.0], [0.0, 0.0, 50.4]], "symbols": "N Si N C N Si N N Si N C N Si N N Si N C N Si N N Si N C N Si N N Si N C N Si N N Si N C N Si N N Si N C N Si N N Si N C N Si N N Si N C N Si N N Si N C N Si N N Si N C N Si N N Si N C N Si N N Si N C N Si N N Si N C N Si N N Si N C N Si N N Si N C N Si N N Si N C N Si N N Si N C N Si N N Si N C N Si N N Si N C N Si N N Si N C N Si N Bi O O Bi O O Sr Sr O O Bi O O Bi Bi O O Bi O O Sr Sr O O Bi O O Bi Bi O O Bi O O Sr Sr O O Bi O O Bi Bi O O Bi O O Sr Sr O O Bi O O Bi Bi O O Bi O O Sr Sr O O Bi O O Bi Bi O O Bi O O Sr Sr O O Bi O O Bi Bi O O Bi O O Sr Sr O O Bi O O Bi Bi O O Bi O O Sr Sr O O Bi O O Bi", "substrate_atoms": 147, "positions_from_the_learned_potential_A": [[-5.57, 2.68, 7.03], [-7.06, 2.33, 7.52], [-7.78, 0.84, 7.46], [-7.54, -0.37, 7.49], [-4.99, 5.42, 7.52], [-4.86, 3.79, 8.05], [-8.01, 3.5, 8.32], [-5.57, 3.74, 9.66], [-7.25, 4.1, 9.78], [-5.11, -1.2, 9.96], [-5.05, -0.04, 10.26], [-5.06, 1.13, 10.55], [-4.83, 2.79, 10.89], [-8.0, 3.19, 11.05], [-5.57, 3.17, 12.4], [-7.25, 2.82, 12.55], [-7.53, 1.2, 12.94], [-7.5, -0.0, 13.08], [-2.69, -1.2, 13.22], [-4.83, 4.15, 13.61], [-5.57, -3.17, 13.76], [-5.57, 3.8, 15.12], [-7.25, 4.15, 15.28], [-5.11, -1.2, 15.66], [-5.08, -0.0, 15.8], [-5.11, 1.2, 15.94], [-4.83, 2.82, 16.33], [-7.99, 3.17, 16.48], [-5.57, 3.17, 17.85], [-7.25, 2.82, 18.0], [-7.53, 1.2, 18.39], [-7.5, -0.0, 18.53], [-2.69, -1.2, 18.67], [-4.83, 4.15, 19.05], [-5.57, -3.17, 19.21], [-5.58, 3.8, 20.57], [-7.25, 4.18, 20.72], [-5.04, -1.14, 21.03], [-5.09, 0.03, 21.27], [-5.2, 1.2, 21.52], [-4.86, 2.83, 21.82], [-8.01, 3.26, 21.95], [-5.58, 3.27, 23.33], [-7.28, 3.06, 23.52], [-7.54, 1.41, 23.97], [-7.41, 0.21, 23.87], [-4.52, 5.65, 24.25], [-4.61, 3.95, 24.59], [-5.55, -2.98, 24.71], [-12.82, -4.29, 7.03], [-2.22, 2.33, 7.52], [-2.95, 0.84, 7.46], [-2.7, -0.37, 7.49], [-12.24, -1.54, 7.52], [-12.11, -3.18, 8.05], [-3.17, 3.5, 8.32], [-12.83, -3.23, 9.66], [-2.42, 4.1, 9.78], [-2.69, 5.76, 9.96], [-0.22, -0.04, 10.26], [-12.32, -5.84, 10.55], [-12.08, -4.18, 10.89], [-3.16, 3.19, 11.05], [-12.82, -3.8, 12.4], [-2.41, 2.82, 12.55], [-2.69, 1.2, 12.94], [-2.66, 0.0, 13.08], [-12.36, -1.2, 13.22], [-12.08, -2.82, 13.61], [-3.15, 3.8, 13.76], [-12.82, -3.17, 15.12], [-2.41, 4.15, 15.28], [-2.69, 5.77, 15.66], [-0.24, -0.0, 15.8], [-12.36, -5.77, 15.94], [-12.08, -4.15, 16.33], [-3.15, 3.17, 16.48], [-12.82, -3.8, 17.85], [-2.41, 2.82, 18.0], [-2.69, 1.2, 18.39], [-2.66, 0.0, 18.53], [-12.36, -1.2, 18.67], [-12.08, -2.82, 19.05], [-3.15, 3.8, 19.21], [-12.83, -3.21, 20.55], [-2.42, 4.09, 20.74], [-2.66, 5.72, 21.16], [-0.13, -0.06, 21.23], [-12.14, -5.83, 21.34], [-12.02, -4.2, 21.69], [-3.16, 3.1, 21.91], [-12.82, -3.75, 23.19], [-2.37, 2.66, 23.41], [-2.25, 0.95, 23.44], [-2.2, -0.19, 23.82], [-12.7, -0.95, 23.92], [-12.0, -2.46, 23.89], [-3.09, 3.3, 24.75], [-7.99, -4.29, 7.03], [-9.48, -4.64, 7.52], [-12.62, 0.84, 7.46], [-12.38, -0.37, 7.49], [-7.4, -1.54, 7.52], [-7.27, -3.18, 8.05], [-10.42, -3.47, 8.32], [-7.99, -3.23, 9.66], [-9.67, -2.87, 9.78], [-9.94, -1.2, 9.96], [-9.89, -0.04, 10.26], [-9.9, 1.13, 10.55], [-9.67, 2.79, 10.89], [-10.42, -3.78, 11.05], [-7.99, -3.8, 12.4], [-9.66, -4.15, 12.55], [-12.36, 1.2, 12.94], [-12.33, -0.0, 13.08], [-7.53, -1.2, 13.22], [-7.25, -2.82, 13.61], [-10.41, -3.17, 13.76], [-7.99, -3.17, 15.12], [-9.66, -2.82, 15.28], [-9.94, -1.2, 15.66], [-9.91, 0.0, 15.8], [-9.94, 1.2, 15.94], [-7.25, -4.15, 16.33], [-10.41, -3.8, 16.48], [-7.99, -3.8, 17.85], [-9.66, -4.15, 18.0], [-12.36, 1.2, 18.39], [-12.33, -0.0, 18.53], [-7.53, -1.2, 18.67], [-7.25, -2.82, 19.05], [-10.41, -3.17, 19.21], [-7.99, -3.15, 20.59], [-9.65, -2.75, 20.7], [-9.95, -1.11, 21.08], [-9.91, 0.07, 21.33], [-9.95, 1.24, 21.61], [-7.27, -4.06, 21.88], [-10.38, -3.74, 21.91], [-8.02, -3.61, 23.4], [-9.7, -3.84, 23.51], [-10.0, -5.51, 24.03], [-12.51, 0.27, 23.95], [-7.36, -0.99, 23.8], [-7.15, -2.54, 24.54], [-10.52, -2.73, 24.5], [-6.02, -3.46, 43.37], [-5.35, -1.34, 43.03], [-7.75, -2.25, 43.03], [-7.13, -0.1, 42.88], [-7.83, 3.08, 41.47], [-9.44, -3.63, 40.86], [-5.06, -1.55, 40.29], [-6.41, 2.03, 39.68], [-6.88, -2.86, 39.1], [-6.04, 4.37, 38.51], [-6.78, -2.92, 37.08], [-6.15, -0.76, 36.87], [-6.13, 1.83, 36.91], [-7.88, 0.48, 36.59], [-5.33, -1.34, 33.68], [-7.09, -2.69, 33.36], [-7.07, -0.1, 33.4], [-6.44, 2.05, 33.19], [-9.6, 1.73, 31.76], [-6.44, 2.02, 31.16], [-6.73, -2.91, 30.61], [-5.72, 4.19, 30.05], [-6.24, -0.74, 29.46], [-7.62, 3.42, 28.51], [-8.47, -4.5, 27.37], [-7.85, -2.44, 26.02], [-5.31, 3.8, 26.1], [-7.2, 2.51, 26.7], [-10.86, 0.02, 43.37], [-10.19, 2.14, 43.03], [-10.17, -5.73, 43.03], [-9.55, -3.58, 42.88], [-10.25, -0.41, 41.47], [-14.28, -0.14, 40.86], [-9.9, 1.93, 40.29], [-8.83, -1.45, 39.68], [-11.72, 0.62, 39.1], [-8.46, 0.89, 38.51], [-11.61, 0.56, 37.08], [-8.56, -4.24, 36.87], [-8.54, -1.66, 36.91], [-10.3, -3.01, 36.59], [-10.17, 2.14, 33.68], [-11.93, 0.79, 33.36], [-9.49, -3.59, 33.4], [-8.86, -1.43, 33.19], [-12.02, -1.75, 31.76], [-8.74, -1.5, 31.17], [-11.64, 0.56, 30.57], [-8.22, 0.62, 29.94], [-8.41, -4.24, 29.38], [-10.33, -0.49, 28.64], [-13.44, -0.88, 27.48], [-10.29, -5.67, 27.41], [-7.88, 0.13, 27.32], [-9.64, -1.02, 26.71], [-13.27, -3.46, 43.37], [-12.61, -1.34, 43.03], [-2.92, 4.72, 43.03], [-14.39, -0.1, 42.88], [-12.67, -3.89, 41.47], [-4.61, 3.34, 40.86], [-12.32, -1.55, 40.29], [-11.25, -4.94, 39.68], [-2.05, 4.11, 39.1], [-10.88, -2.6, 38.51], [-1.94, 4.05, 37.08], [-13.4, -0.76, 36.87], [-10.96, -5.14, 36.91], [-0.63, 0.48, 36.59], [-12.59, -1.34, 33.68], [-2.26, 4.28, 33.36], [-14.33, -0.1, 33.4], [-11.28, -4.91, 33.19], [-2.35, 1.73, 31.76], [-11.16, -4.98, 31.17], [-1.99, 4.06, 30.6], [-10.51, -2.82, 29.99], [-13.5, -0.73, 29.47], [-12.66, -3.88, 28.74], [-3.52, 2.64, 27.38], [-3.28, 4.86, 27.58], [-10.07, -3.05, 27.44], [-11.92, -4.38, 26.9], [-3.6, 0.02, 43.37], [-2.94, 2.14, 43.03], [-5.34, 1.24, 43.03], [-4.72, 3.39, 42.88], [-3.0, -0.41, 41.47], [-7.02, -0.14, 40.86], [-2.65, 1.93, 40.29], [-4.0, 5.52, 39.68], [-4.46, 0.62, 39.1], [-1.21, 0.89, 38.51], [-4.36, 0.56, 37.08], [-3.73, 2.72, 36.87], [-3.71, 5.31, 36.91], [-5.47, 3.96, 36.59], [-2.91, 2.14, 33.68], [-4.67, 0.79, 33.36], [-4.66, 3.38, 33.4], [-4.03, 5.54, 33.19], [-4.76, -1.75, 31.76], [-3.9, 5.49, 31.19], [-4.45, 0.63, 30.61], [-0.92, 0.68, 30.03], [-3.85, 2.78, 29.4], [-3.07, -0.49, 28.9], [-5.94, -0.76, 27.46], [-5.38, 1.36, 27.35], [-0.64, 0.49, 27.26], [-2.4, -0.76, 26.98]], "relaxed_positions_A": [[-5.57, 2.68, 7.03], [-7.06, 2.33, 7.52], [-7.78, 0.84, 7.46], [-7.54, -0.37, 7.49], [-4.99, 5.42, 7.52], [-4.86, 3.79, 8.05], [-8.01, 3.5, 8.32], [-5.57, 3.74, 9.66], [-7.25, 4.1, 9.78], [-5.11, -1.2, 9.96], [-5.05, -0.04, 10.26], [-5.06, 1.13, 10.55], [-4.83, 2.79, 10.89], [-8.0, 3.19, 11.05], [-5.57, 3.17, 12.4], [-7.25, 2.82, 12.55], [-7.53, 1.2, 12.94], [-7.5, 0.0, 13.08], [-2.69, -1.2, 13.22], [-4.83, 4.15, 13.61], [-5.57, -3.17, 13.76], [-5.57, 3.8, 15.12], [-7.25, 4.15, 15.28], [-5.11, -1.2, 15.66], [-5.08, 0.0, 15.8], [-5.11, 1.2, 15.94], [-4.83, 2.82, 16.33], [-7.99, 3.17, 16.48], [-5.57, 3.17, 17.85], [-7.25, 2.82, 18.0], [-7.53, 1.2, 18.39], [-7.5, 0.0, 18.53], [-2.69, -1.2, 18.67], [-4.83, 4.15, 19.05], [-5.57, -3.17, 19.21], [-5.57, 3.8, 20.58], [-7.25, 4.18, 20.72], [-5.05, -1.14, 21.02], [-5.11, 0.03, 21.27], [-5.23, 1.2, 21.52], [-4.87, 2.83, 21.83], [-8.01, 3.27, 21.96], [-5.58, 3.25, 23.34], [-7.28, 3.05, 23.52], [-7.59, 1.41, 23.97], [-7.43, 0.22, 23.89], [-4.54, 5.65, 24.24], [-4.6, 3.95, 24.59], [-5.54, -2.98, 24.72], [-12.82, -4.29, 7.03], [-2.22, 2.33, 7.52], [-2.95, 0.84, 7.46], [-2.7, -0.37, 7.49], [-12.24, -1.54, 7.52], [-12.11, -3.18, 8.05], [-3.17, 3.5, 8.32], [-12.83, -3.23, 9.66], [-2.42, 4.1, 9.78], [-2.69, 5.76, 9.96], [-0.22, -0.04, 10.26], [-12.32, -5.84, 10.55], [-12.08, -4.18, 10.89], [-3.16, 3.19, 11.05], [-12.82, -3.8, 12.4], [-2.41, 2.82, 12.55], [-2.69, 1.2, 12.94], [-2.66, 0.0, 13.08], [-12.36, -1.2, 13.22], [-12.08, -2.82, 13.61], [-3.15, 3.8, 13.76], [-12.82, -3.17, 15.12], [-2.41, 4.15, 15.28], [-2.69, 5.77, 15.66], [-0.24, 0.0, 15.8], [-12.36, -5.77, 15.94], [-12.08, -4.15, 16.33], [-3.15, 3.17, 16.48], [-12.82, -3.8, 17.85], [-2.41, 2.82, 18.0], [-2.69, 1.2, 18.39], [-2.66, 0.0, 18.53], [-12.36, -1.2, 18.67], [-12.08, -2.82, 19.05], [-3.15, 3.8, 19.21], [-12.83, -3.21, 20.55], [-2.42, 4.09, 20.74], [-2.68, 5.73, 21.15], [-0.14, -0.05, 21.24], [-12.14, -5.82, 21.35], [-12.02, -4.19, 21.7], [-3.16, 3.09, 21.92], [-12.82, -3.73, 23.18], [-2.37, 2.67, 23.42], [-2.25, 0.96, 23.47], [-2.2, -0.19, 23.82], [-12.71, -0.93, 24.0], [-12.0, -2.44, 23.91], [-3.07, 3.33, 24.76], [-7.99, -4.29, 7.03], [-9.48, -4.64, 7.52], [-12.62, 0.84, 7.46], [-12.38, -0.37, 7.49], [-7.4, -1.54, 7.52], [-7.27, -3.18, 8.05], [-10.42, -3.47, 8.32], [-7.99, -3.23, 9.66], [-9.67, -2.87, 9.78], [-9.94, -1.2, 9.96], [-9.89, -0.04, 10.26], [-9.9, 1.13, 10.55], [-9.67, 2.79, 10.89], [-10.42, -3.78, 11.05], [-7.99, -3.8, 12.4], [-9.66, -4.15, 12.55], [-12.36, 1.2, 12.94], [-12.33, 0.0, 13.08], [-7.53, -1.2, 13.22], [-7.25, -2.82, 13.61], [-10.41, -3.17, 13.76], [-7.99, -3.17, 15.12], [-9.66, -2.82, 15.28], [-9.94, -1.2, 15.66], [-9.91, 0.0, 15.8], [-9.94, 1.2, 15.94], [-7.25, -4.15, 16.33], [-10.41, -3.8, 16.48], [-7.99, -3.8, 17.85], [-9.66, -4.15, 18.0], [-12.36, 1.2, 18.39], [-12.33, 0.0, 18.53], [-7.53, -1.2, 18.67], [-7.25, -2.82, 19.05], [-10.41, -3.17, 19.21], [-7.99, -3.14, 20.59], [-9.65, -2.74, 20.7], [-9.95, -1.1, 21.06], [-9.93, 0.08, 21.33], [-9.98, 1.25, 21.62], [-7.27, -4.05, 21.89], [-10.38, -3.73, 21.92], [-8.01, -3.6, 23.41], [-9.7, -3.84, 23.52], [-10.0, -5.49, 24.06], [-12.52, 0.28, 24.0], [-7.35, -0.98, 23.84], [-7.14, -2.54, 24.55], [-10.52, -2.73, 24.51], [-6.02, -3.46, 43.36], [-5.36, -1.34, 43.02], [-7.76, -2.25, 43.03], [-7.14, -0.09, 42.87], [-7.84, 3.08, 41.47], [-9.45, -3.63, 40.86], [-5.07, -1.55, 40.29], [-6.42, 2.03, 39.67], [-6.89, -2.86, 39.09], [-6.05, 4.37, 38.51], [-6.78, -2.92, 37.08], [-6.15, -0.76, 36.86], [-6.13, 1.83, 36.91], [-7.89, 0.48, 36.59], [-5.34, -1.34, 33.67], [-7.1, -2.69, 33.35], [-7.08, -0.1, 33.4], [-6.45, 2.06, 33.19], [-9.6, 1.74, 31.75], [-6.45, 2.02, 31.16], [-6.74, -2.9, 30.61], [-5.71, 4.18, 30.04], [-6.25, -0.74, 29.45], [-7.64, 3.4, 28.52], [-8.46, -4.5, 27.38], [-7.85, -2.45, 26.04], [-5.3, 3.8, 26.11], [-7.19, 2.51, 26.7], [-10.86, 0.02, 43.36], [-10.19, 2.14, 43.02], [-10.17, -5.73, 43.03], [-9.56, -3.58, 42.87], [-10.25, -0.4, 41.47], [-14.28, -0.14, 40.86], [-9.9, 1.94, 40.29], [-8.84, -1.45, 39.67], [-11.72, 0.62, 39.09], [-8.47, 0.89, 38.51], [-11.62, 0.57, 37.08], [-8.57, -4.24, 36.86], [-8.55, -1.65, 36.91], [-10.31, -3.0, 36.59], [-10.17, 2.14, 33.67], [-11.93, 0.79, 33.35], [-9.49, -3.59, 33.4], [-8.87, -1.43, 33.19], [-12.02, -1.75, 31.75], [-8.75, -1.49, 31.16], [-11.65, 0.57, 30.57], [-8.22, 0.63, 29.91], [-8.43, -4.23, 29.38], [-10.34, -0.49, 28.62], [-13.41, -0.89, 27.5], [-10.28, -5.68, 27.43], [-7.88, 0.12, 27.31], [-9.64, -1.02, 26.69], [-13.28, -3.46, 43.36], [-12.61, -1.34, 43.02], [-2.92, 4.72, 43.03], [-14.39, -0.09, 42.87], [-12.67, -3.89, 41.47], [-4.61, 3.34, 40.86], [-12.32, -1.55, 40.29], [-11.25, -4.94, 39.67], [-2.05, 4.11, 39.09], [-10.88, -2.6, 38.51], [-1.94, 4.05, 37.08], [-13.4, -0.76, 36.86], [-10.97, -5.14, 36.91], [-0.64, 0.48, 36.59], [-12.59, -1.34, 33.67], [-2.26, 4.28, 33.35], [-14.33, -0.1, 33.4], [-11.28, -4.91, 33.19], [-2.35, 1.74, 31.75], [-11.17, -4.97, 31.17], [-2.0, 4.06, 30.59], [-10.52, -2.81, 29.96], [-13.49, -0.73, 29.49], [-12.66, -3.85, 28.72], [-3.51, 2.63, 27.38], [-3.27, 4.85, 27.6], [-10.07, -3.06, 27.43], [-11.91, -4.39, 26.89], [-3.61, 0.02, 43.36], [-2.94, 2.14, 43.02], [-5.34, 1.24, 43.03], [-4.72, 3.39, 42.87], [-3.0, -0.4, 41.47], [-7.03, -0.14, 40.86], [-2.65, 1.94, 40.29], [-4.0, 5.52, 39.67], [-4.47, 0.62, 39.09], [-1.21, 0.89, 38.51], [-4.36, 0.57, 37.08], [-3.73, 2.73, 36.86], [-3.71, 5.31, 36.91], [-5.47, 3.96, 36.59], [-2.92, 2.14, 33.67], [-4.68, 0.79, 33.35], [-4.66, 3.38, 33.4], [-4.03, 5.54, 33.19], [-4.77, -1.75, 31.75], [-3.91, 5.49, 31.19], [-4.46, 0.62, 30.59], [-0.93, 0.69, 30.02], [-3.84, 2.76, 29.41], [-3.09, -0.51, 28.88], [-5.93, -0.76, 27.46], [-5.37, 1.36, 27.37], [-0.62, 0.49, 27.3], [-2.37, -0.77, 26.98]], "largest_force_eV_per_A": 0.057}, "run_times": ["structure search with the learned potential PET-MAD and D3 (259 atoms): 1,239 s on 16 vCPUs (AMD EPYC).", "r²SCAN+rVV10 potentials and edges of a bulk crystal in our DFT code, 2 runs (14 atoms): 5 to 9 s each on 16 vCPUs (AMD EPYC).", "HSE06 band edges of a bulk crystal in our DFT code, 2 runs (14 atoms): 13 to 16 s each on 16 vCPUs (AMD EPYC).", "r²SCAN+rVV10 relaxation of a slab in our DFT code, 3 runs (112 to 259 atoms): 137 to 507 s each on 16 vCPUs (Intel Xeon).", "r²SCAN+rVV10 single point of a slab in our DFT code, 3 runs (112 to 259 atoms): 91 to 450 s each on 16 vCPUs (Intel Xeon)."]}